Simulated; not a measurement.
{"formula": "Nb5Te8", "space_group": "C2/m", "property": "plasma frequency and Fermi velocity", "method": {"name": "r²SCAN+rVV10", "program": "The DFT code and BoltzTraP2 26.3.1", "known_error": "In our tests on 28 metals, its plasma frequencies missed the measured ones by 13% in the median and were mostly too high, most of all in the magnets Fe and FeSn, at 1.7 and 2.6 times the measured."}, "notes": ["BoltzTraP2 interpolated the bands from 476 irreducible k-points. The sums over the Fermi surface are at 300 K, without spin–orbit coupling. The plasma frequency is Drude's, unscreened. All electrons are taken to have one mean free path λ, which isn't calculated. Correlations that make electrons heavier are left out.", "These are the figures of the magnetic order that is given, and can change much with that order.", "The remaining notes are on the crystal's structure and ground state.", "r²SCAN+rVV10 can give a metal moments that are too large, or that the real one lacks, and can choose the wrong order."], "caution": "The crystal's structure or ground state is in some doubt; see the notes after the results.", "values": {"plasma_frequency_eV": 1.61, "rms_fermi_velocity_1e5_m_per_s": 2.8, "resistivity_times_mean_free_path_1e-16_ohm_m2": 57.3, "lowest_plasma_frequency_eV": 1.23, "highest_plasma_frequency_eV": 2.16, "resistivity_times_mean_free_path_along_best_axis_1e-16_ohm_m2": 32.9, "resistivity_times_mean_free_path_along_worst_axis_1e-16_ohm_m2": 97.4, "spin_polarisation_of_current_percent": 1}, "structure": {"cell": {"a": 13.298, "b": 7.754, "c": 9.219, "beta": 134.77}, "sites": [["Nb", "2a", 0, 0, 0], ["Nb", "4h", 0, 0.3096, 0.5], ["Nb", "4i", 0.2872, 0, 0.0667], ["Te", "4i", 0.013, 0, 0.3213], ["Te", "4i", 0.4239, 0, 0.6602], ["Te", "8j", 0.2067, 0.2595, 0.1728]], "relaxed_in": "r²SCAN+rVV10", "starting_structure": "a guess, made by putting other elements into another crystal's structure, and relaxing or resizing it with learned potentials"}, "ground_state": {"method": "r²SCAN+rVV10", "program": "dft", "energy_above_hull_meV_per_atom": 22, "magnetic_order": "ferromagnetic", "kind_of_order_is_decided_in_this_method": false}, "notes_on_the_results": {"notes": ["The plasma frequency is 2.16 eV at 2° from the normal to the bc plane, 1.26 at 2° from c and 1.23 along b, with a root mean square of 1.61.", "The resistivity times λ is 32.9 × 10⁻¹⁶ Ω m² at 4° from the normal to the bc plane, 85.1 at 4° from c and 97.4 along b, with a harmonic mean of 57.3.", "The mean plasma frequency is 1.14 eV for the majority spin and 1.13 eV for the minority spin, which add in squares. In these sums the two spins have 0.23 and 0.10 states per eV and atom, with root-mean-square velocities of 2.39 and 3.56 × 10⁵ m/s. With one relaxation time, the current's spin polarisation is 1%, in favour of the majority spin.", "The remaining notes are on the crystal's structure and ground state.", "The magnetic order is undecided, since the lowest states are too close to rank with confidence."]}, "run_times": {"this_property": ["r²SCAN+rVV10 single point with band energies, 5 runs (13 atoms, 256 k-points, spin-polarised): from 32 s (bands at 68 k-points) to 82 s (bands at 320 k-points) on 16 vCPUs (AMD EPYC), summing to 5.2 min.", "BoltzTraP2, band interpolation and Boltzmann transport, 3 runs (13 atoms, 12 bands): from 3 s (68 irreducible k-points) to 9 s (476 irreducible k-points) on 4 vCPUs (Intel Xeon), summing to 16 s.", "Together these used 85 vCPU-minutes."]}}